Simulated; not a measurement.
{"material": "R-3m Ba₃V₂O₈(0001) on Fm-3m CaF₂(111)", "family": "junctions of semiconductors and insulators", "design": {"substrate": "CaF2", "film": "Ba3V2O8", "fit": 1}, "method": "One abrupt interface between two stoichiometric slabs in vacuum, at 0 K, with the film strained to the substrate. Each crystal was relaxed beforehand in r²SCAN+rVV10 in VASP. The learned potential PET-MAD ranked its faces and endings, and with D3 chose the arrangement, and but for a ferromagnet set the film's thinning and inner displacements and each slab's far face, which DFT holds as they are. r²SCAN+rVV10 in our DFT code (PAW, 480 eV, dipole correction) relaxed up to 6 Å on each side of the interface, and the same atoms of each slab alone, for up to three pairs of endings. The values are those of the pair with the highest work of separation less what its two cuts cost in the potential. Band edges are those of the unstrained bulk crystals in HSE06, plus any spin–orbit shift from r²SCAN in VASP, lined up by the atoms' potentials in each slab's middle, and followed to the interface along any field there.", "check_against_measurements": {"summary": "The valence offsets were compared with published measurements on 103 pairs, whatever face was measured, and the conduction offsets on 40, many of them derived from measured gaps. They were 0.91 and 0.93 eV off (root mean square). Half of the valence offsets were within 0.38 eV, but 19 missed by over 1 eV, and the worst by 3.9 eV. Sorted afterwards, those with a face that is said to be made neutral by a partly filled plane, or with a warning of a field, did no better than predicting no change, and those with a gap of over 6 eV were about 1.2 eV off. The work and the dipole are unchecked. About a fifth of the library was added after this comparison: most of its magnets, ordered alloys and semimetals, every crystal of over 24 atoms, and those with Pr, Nd or a noble gas.", "properties": {"valence offset": {"bar": "missed, with a mean error in a change of 0.92 eV, against a bar of 0.35 and 1.76 for predicting no change", "least_change_taken_as_resolved": "0.95 eV"}, "conduction offset": {"bar": "missed, with a mean error in a change of 0.70 eV, against a bar of 0.35 and 1.42 for predicting no change", "least_change_taken_as_resolved": "0.95 eV"}}}, "known_limit": "Our DFT code often warns that a k-mesh, which is shifted off Γ, lacks the crystal's symmetry. For 107 bulk crystals with that warning, the HSE06 gaps were within 0.1 eV of VASP's. Its effect on the slabs is untested.", "warnings": ["Nothing tests whether the two crystals would react, or whether this interface could be grown. Other faces, endings or oxygen contents can give very different values."], "substrate": {"formula": "CaF2", "space_group": "Fm-3m", "lattice_lengths_A": [5.427, 5.427, 5.427], "face": "(111)", "cells_in_the_ending": 1, "outer_planes_before_relaxing": "F, Ca at 0.8 Å, F at 1.6 Å", "hse06_gap_eV": 9.49, "spin_orbit_coupling_included": false, "bare_ionisation_energy_eV": 9.65, "bare_electron_affinity_eV": 0.16}, "film": {"formula": "Ba3V2O8", "space_group": "R-3m", "lattice_lengths_A": [5.751, 5.751, 21.286], "face": "(0001)", "cells_in_the_ending": 1, "outer_planes_before_relaxing": "Ba, O₃ at 0.6 Å, V at 1.2 Å, BaO₂ at 2.7 Å", "hse06_gap_eV": 5.34, "spin_orbit_coupling_included": true, "bare_ionisation_energy_eV": 5.51, "bare_electron_affinity_eV": 0.16}, "fit": "3 cells of Ba₃V₂O₈(0001) on 7 of CaF₂(111), with [10-10] along [2-31], in 89.3 Å² and 243 atoms; the film is strained by +1.9% and +1.9% in the plane and −1.0% along its normal", "values": {"valence_offset_eV": 2.65, "conduction_offset_eV": -1.5, "work_of_separation_J_per_m2": 0.36, "shortest_distance_across_A": 2.46, "interface_dipole_eV": -1.5, "alignment": "straddling (type I), with the lower conduction edge in Ba₃V₂O₈ and the higher valence edge in Ba₃V₂O₈"}, "standard_errors": {}, "definitions": {"valence_offset_eV": "The film's valence edge less the substrate's.", "conduction_offset_eV": "The film's conduction edge less the substrate's.", "work_of_separation_J_per_m2": "The energy to part the interface into two relaxed slabs, with the film still strained.", "shortest_distance_across_A": "The shortest distance between an atom of the substrate and one of the film.", "interface_dipole_eV": "How far joining raises the film's levels against the substrate's, from where a common vacuum level puts them."}, "search": ["the learned potential PET-MAD, with D3's dispersion, relaxed 32 placings, and has a work of separation of 0.45 J/m² for this one", "CaF₂ ends, before relaxing and in one cell of its face, in F, Ca at 0.8 Å, F at 1.6 Å", "Ba₃V₂O₈ ends, before relaxing and in one cell of its face, in Ba, O₃ at 0.6 Å, V at 1.2 Å, BaO₂ at 2.7 Å"], "other_endings": [], "bonding": "shortest distance across 2.46 Å (O–Ca, the film's atom first); contacts within 1.17 times their covalent radii and 0.7 Å of both atoms' shortest: O–Ca 3.4 per nm² at 2.46–2.57 Å, Ba–F 6.7 per nm² at 2.67–3.00 Å", "structure": {"cell_A": [[-1.919, 9.97, 0.0], [-7.675, -6.647, 0.0], [0.0, 0.0, 51.84]], "symbols": "F Ca F F Ca F F Ca F F Ca F F Ca F F Ca F F Ca F F Ca F F Ca F F Ca F F Ca F F Ca F F Ca F F Ca F F Ca F F Ca F F Ca F F Ca F F Ca F F Ca F F Ca F F Ca F F Ca F F Ca F F Ca F F Ca F F Ca F F Ca F F Ca F F Ca F F Ca F F Ca F F Ca F F Ca F F Ca F F Ca F F Ca F F Ca F F Ca F F Ca F F Ca F F Ca F Ba O O O V O Ba O V O O O Ba Ba O O O V O Ba O V O O O Ba Ba O O O V O Ba O V O O O Ba Ba O O O V O Ba O V O O O Ba Ba O O O V O Ba O V O O O Ba Ba O O O V O Ba O V O O O Ba Ba O O O V O Ba O V O O O Ba Ba O O O V O Ba O V O O O Ba Ba O O O V O Ba O V O O O Ba", "substrate_atoms": 126, "positions_from_the_learned_potential_A": [[-5.75, -3.32, 6.56], [-3.84, -2.22, 7.37], [-5.75, -1.11, 8.16], [-3.84, -2.22, 9.7], [-5.76, -1.11, 10.49], [-5.76, -3.32, 11.28], [-5.76, -1.11, 12.85], [-5.76, -3.32, 13.63], [-3.84, -2.22, 14.41], [-5.76, -3.32, 15.98], [-3.84, -2.22, 16.76], [-5.76, -1.11, 17.55], [-3.84, -2.22, 19.14], [-5.8, -1.08, 19.85], [-5.78, -3.33, 20.62], [-5.8, -1.08, 22.19], [-5.73, -3.27, 22.83], [-3.84, -2.17, 23.68], [-7.67, 0.0, 6.56], [-5.75, 1.11, 7.37], [-7.67, 2.22, 8.16], [-5.76, 1.11, 9.7], [-7.68, 2.21, 10.49], [-7.67, -0.0, 11.28], [-7.67, 2.22, 12.85], [-7.67, -0.0, 13.63], [-5.76, 1.11, 14.41], [-7.67, -0.0, 15.98], [-5.76, 1.11, 16.76], [-7.67, 2.22, 17.55], [-5.77, 1.13, 19.12], [-7.67, 2.22, 19.96], [-7.68, 0.07, 20.78], [-7.65, 2.21, 22.63], [-7.63, -0.0, 23.32], [-5.51, 0.95, 23.89], [-3.83, 0.0, 6.56], [-1.92, 1.11, 7.37], [-3.83, 2.22, 8.16], [-1.92, 1.11, 9.7], [-3.84, 2.21, 10.49], [-3.84, -0.0, 11.28], [-3.84, 2.22, 12.85], [-3.84, -0.0, 13.63], [-1.92, 1.11, 14.41], [-3.84, -0.0, 15.98], [-1.92, 1.11, 16.76], [-3.84, 2.22, 17.55], [-1.9, 1.11, 19.14], [-3.88, 2.26, 19.9], [-3.84, 0.02, 20.58], [-3.86, 2.27, 22.29], [-3.8, -0.04, 22.78], [-2.07, 1.08, 23.95], [-5.75, 3.33, 6.56], [-3.84, 4.43, 7.37], [-5.75, 5.54, 8.16], [-3.84, 4.43, 9.7], [-5.76, 5.54, 10.49], [-5.76, 3.32, 11.28], [-5.76, 5.54, 12.85], [-5.76, 3.32, 13.63], [-3.84, 4.43, 14.41], [-5.76, 3.32, 15.98], [-3.84, 4.43, 16.76], [-5.76, 5.54, 17.55], [-3.84, 4.43, 19.14], [-5.78, 5.49, 19.86], [-5.8, 3.29, 20.77], [-5.78, 5.49, 22.21], [-5.78, 3.35, 23.41], [-3.77, 4.61, 23.87], [-9.59, 3.33, 6.56], [-7.67, 4.43, 7.37], [-7.67, -4.43, 8.16], [-7.67, 4.43, 9.7], [-7.68, -4.43, 10.49], [-1.92, 9.97, 11.28], [-7.67, -4.43, 12.85], [0.0, 0.0, 13.63], [-7.67, 4.43, 14.41], [0.0, 0.0, 15.98], [-7.67, 4.43, 16.76], [-7.67, -4.43, 17.55], [-7.69, 4.41, 19.13], [-7.69, -4.48, 19.91], [-9.52, 3.3, 20.8], [-7.73, -4.47, 22.29], [-1.93, 9.92, 23.3], [-7.71, 4.68, 23.9], [-1.91, 3.33, 6.56], [-7.67, -2.22, 7.37], [-1.91, 5.54, 8.16], [-7.67, -2.22, 9.7], [-1.92, 5.54, 10.49], [-1.92, 3.32, 11.28], [-1.92, 5.54, 12.85], [-1.92, 3.32, 13.63], [-7.67, -2.22, 14.41], [-1.92, 3.32, 15.98], [-7.67, -2.22, 16.76], [-1.92, 5.54, 17.55], [-7.69, -2.21, 19.14], [-1.87, 5.55, 19.9], [-1.93, 3.32, 20.7], [-1.85, 5.52, 22.28], [-1.93, 3.33, 23.0], [-7.6, -2.37, 23.94], [-3.83, 6.65, 6.56], [-1.92, 7.75, 7.37], [-1.91, -1.11, 8.16], [-1.92, 7.75, 9.7], [-1.92, -1.11, 10.49], [-3.84, 6.64, 11.28], [-1.92, -1.11, 12.85], [-3.84, 6.65, 13.63], [-1.92, 7.75, 14.41], [-3.84, 6.65, 15.98], [-1.92, 7.75, 16.76], [-1.92, -1.11, 17.55], [-1.89, 7.77, 19.13], [-1.87, -1.09, 19.84], [-3.83, 6.64, 20.6], [-1.88, -1.07, 22.18], [-3.92, 6.66, 22.8], [-2.16, 7.62, 23.87], [-7.05, -1.26, 45.28], [-6.26, 1.32, 44.81], [-9.05, 1.2, 44.8], [-7.76, 3.68, 44.8], [-7.69, 2.07, 44.23], [-1.3, -0.15, 42.83], [-2.58, 6.5, 42.77], [-7.68, 2.07, 42.53], [-5.14, 4.28, 41.13], [-8.52, -0.57, 40.57], [-3.81, 5.21, 40.58], [-3.07, 8.21, 40.57], [-7.7, 2.07, 39.98], [-2.58, 6.5, 38.41], [-9.43, 2.48, 37.81], [-6.47, 3.36, 37.81], [-7.19, 0.36, 37.81], [-5.14, 4.28, 37.24], [-2.58, 6.5, 35.82], [-7.69, 2.07, 35.68], [-7.06, -1.25, 35.54], [-2.58, 6.5, 34.12], [-4.04, 7.19, 33.55], [-8.92, 0.78, 33.55], [-2.44, 4.88, 33.55], [-1.3, -0.15, 32.96], [-7.69, 2.07, 31.38], [-8.79, -0.84, 30.79], [-3.91, 5.58, 30.79], [-2.71, 8.11, 30.79], [-2.58, 6.49, 30.22], [-7.68, 2.08, 28.18], [-0.82, -0.37, 28.5], [-2.45, 6.65, 28.53], [-7.67, 2.13, 26.43], [-9.02, 3.05, 25.9], [-6.24, 2.84, 25.86], [-7.8, 0.52, 25.85], [-2.8, 6.23, 26.03], [-1.3, -0.15, 45.28], [-0.51, 2.43, 44.81], [-3.3, 2.31, 44.8], [-2.0, 4.79, 44.8], [-1.93, 3.17, 44.23], [-5.13, 4.28, 42.83], [-4.5, 0.96, 42.77], [-1.92, 3.18, 42.53], [-7.05, -1.26, 41.13], [-2.76, 0.54, 40.57], [-5.73, -0.33, 40.58], [-4.99, 2.67, 40.57], [-1.94, 3.18, 39.98], [-4.5, 0.96, 38.41], [-3.67, 3.59, 37.81], [-8.39, -2.18, 37.81], [-1.43, 1.47, 37.81], [-7.05, -1.26, 37.24], [-4.5, 0.96, 35.82], [-1.94, 3.17, 35.68], [-1.3, -0.15, 35.54], [-4.5, 0.96, 34.12], [-5.96, 1.65, 33.55], [-3.17, 1.89, 33.55], [-4.35, -0.65, 33.55], [-5.14, 4.28, 32.96], [-1.94, 3.18, 31.38], [-3.03, 0.27, 30.79], [-5.83, 0.04, 30.79], [-4.63, 2.57, 30.79], [-4.49, 0.97, 30.23], [-2.49, 3.52, 29.01], [-5.31, 4.13, 28.53], [-4.68, 1.0, 28.53], [-2.07, 3.25, 27.41], [-3.48, 3.56, 26.53], [-0.85, 4.33, 26.88], [-1.57, 1.65, 27.05], [-4.03, 0.83, 26.1], [-5.13, 4.28, 45.28], [-4.34, 6.86, 44.81], [-5.22, -3.23, 44.8], [-3.92, -0.75, 44.8], [-3.85, -2.36, 44.23], [-7.05, -1.26, 42.83], [-6.42, -4.58, 42.77], [-3.84, -2.36, 42.53], [-1.3, -0.15, 41.13], [-6.6, 4.97, 40.57], [-7.64, -5.87, 40.58], [-6.91, -2.87, 40.57], [-3.86, -2.36, 39.98], [-6.41, -4.58, 38.41], [-5.59, -1.95, 37.81], [-2.63, -1.07, 37.81], [-5.27, 5.9, 37.81], [-1.3, -0.15, 37.24], [-6.42, -4.58, 35.82], [-3.85, -2.36, 35.68], [-5.14, 4.29, 35.54], [-6.41, -4.58, 34.12], [-7.88, -3.89, 33.55], [-5.09, -3.65, 33.55], [-8.19, 3.78, 33.55], [-7.06, -1.25, 32.96], [-3.86, -2.36, 31.38], [-6.87, 4.7, 30.79], [-7.75, -5.5, 30.79], [-6.55, -2.97, 30.79], [-6.41, -4.57, 30.23], [-3.77, -2.69, 28.91], [-7.14, -0.72, 28.47], [-6.39, -4.75, 28.54], [-3.84, -2.44, 27.24], [-5.33, -1.72, 26.78], [-2.53, -1.44, 26.73], [-5.6, 5.99, 26.53], [-6.66, -4.13, 26.12]], "relaxed_positions_A": [[-5.75, -3.32, 6.56], [-3.84, -2.22, 7.37], [-5.75, -1.11, 8.16], [-3.84, -2.22, 9.7], [-5.76, -1.11, 10.49], [-5.76, -3.32, 11.28], [-5.76, -1.11, 12.85], [-5.76, -3.32, 13.63], [-3.84, -2.22, 14.41], [-5.76, -3.32, 15.98], [-3.84, -2.22, 16.76], [-5.76, -1.11, 17.55], [-3.84, -2.22, 19.12], [-5.8, -1.08, 19.85], [-5.78, -3.33, 20.61], [-5.81, -1.08, 22.18], [-5.74, -3.27, 22.83], [-3.84, -2.18, 23.63], [-7.67, 0.0, 6.56], [-5.75, 1.11, 7.37], [-7.67, 2.22, 8.16], [-5.76, 1.11, 9.7], [-7.68, 2.21, 10.49], [-7.67, -0.0, 11.28], [-7.67, 2.22, 12.85], [-7.67, 0.0, 13.63], [-5.76, 1.11, 14.41], [-7.67, 0.0, 15.98], [-5.76, 1.11, 16.76], [-7.67, 2.22, 17.55], [-5.77, 1.12, 19.1], [-7.67, 2.22, 19.98], [-7.68, 0.06, 20.73], [-7.65, 2.21, 22.6], [-7.62, -0.0, 23.36], [-5.5, 0.95, 23.87], [-3.83, 0.0, 6.56], [-1.92, 1.11, 7.37], [-3.83, 2.22, 8.16], [-1.92, 1.11, 9.7], [-3.84, 2.21, 10.49], [-3.84, -0.0, 11.28], [-3.84, 2.22, 12.85], [-3.84, 0.0, 13.63], [-1.92, 1.11, 14.41], [-3.84, 0.0, 15.98], [-1.92, 1.11, 16.76], [-3.84, 2.22, 17.55], [-1.91, 1.11, 19.12], [-3.88, 2.26, 19.9], [-3.83, 0.02, 20.57], [-3.85, 2.28, 22.27], [-3.8, -0.03, 22.78], [-2.07, 1.09, 23.93], [-5.75, 3.33, 6.56], [-3.84, 4.43, 7.37], [-5.75, 5.54, 8.16], [-3.84, 4.43, 9.7], [-5.76, 5.54, 10.49], [-5.76, 3.32, 11.28], [-5.76, 5.54, 12.85], [-5.76, 3.32, 13.63], [-3.84, 4.43, 14.41], [-5.76, 3.32, 15.98], [-3.84, 4.43, 16.76], [-5.76, 5.54, 17.55], [-3.83, 4.43, 19.11], [-5.77, 5.48, 19.86], [-5.79, 3.3, 20.72], [-5.78, 5.49, 22.19], [-5.78, 3.36, 23.46], [-3.76, 4.61, 23.84], [-9.59, 3.33, 6.56], [-7.67, 4.43, 7.37], [-7.67, -4.43, 8.16], [-7.67, 4.43, 9.7], [-7.68, -4.43, 10.49], [-1.92, 9.97, 11.28], [-7.67, -4.43, 12.85], [0.0, 0.0, 13.63], [-7.67, 4.43, 14.41], [0.0, 0.0, 15.98], [-7.67, 4.43, 16.76], [-7.67, -4.43, 17.55], [-7.69, 4.42, 19.1], [-7.69, -4.48, 19.91], [-9.53, 3.3, 20.75], [-7.74, -4.48, 22.27], [-1.93, 9.9, 23.35], [-7.71, 4.69, 23.88], [-1.91, 3.33, 6.56], [-7.67, -2.22, 7.37], [-1.91, 5.54, 8.16], [-7.67, -2.22, 9.7], [-1.92, 5.54, 10.49], [-1.92, 3.32, 11.28], [-1.92, 5.54, 12.85], [-1.92, 3.32, 13.63], [-7.67, -2.22, 14.41], [-1.92, 3.32, 15.98], [-7.67, -2.22, 16.76], [-1.92, 5.54, 17.55], [-7.68, -2.21, 19.12], [-1.87, 5.55, 19.91], [-1.92, 3.32, 20.69], [-1.84, 5.52, 22.26], [-1.93, 3.33, 23.0], [-7.6, -2.36, 23.91], [-3.83, 6.65, 6.56], [-1.92, 7.75, 7.37], [-1.91, -1.11, 8.16], [-1.92, 7.75, 9.7], [-1.92, -1.11, 10.49], [-3.84, 6.64, 11.28], [-1.92, -1.11, 12.85], [-3.84, 6.65, 13.63], [-1.92, 7.75, 14.41], [-3.84, 6.65, 15.98], [-1.92, 7.75, 16.76], [-1.92, -1.11, 17.55], [-1.9, 7.76, 19.11], [-1.87, -1.09, 19.85], [-3.83, 6.64, 20.59], [-1.87, -1.07, 22.17], [-3.92, 6.65, 22.79], [-2.15, 7.6, 23.84], [-7.05, -1.27, 45.27], [-6.26, 1.32, 44.81], [-9.06, 1.2, 44.79], [-7.76, 3.67, 44.79], [-7.69, 2.06, 44.23], [-1.3, -0.15, 42.83], [-2.58, 6.49, 42.76], [-7.68, 2.06, 42.52], [-5.14, 4.28, 41.12], [-8.52, -0.57, 40.57], [-3.81, 5.21, 40.57], [-3.08, 8.2, 40.57], [-7.7, 2.06, 39.98], [-2.58, 6.49, 38.4], [-9.43, 2.48, 37.81], [-6.47, 3.36, 37.81], [-7.19, 0.35, 37.81], [-5.14, 4.28, 37.23], [-2.58, 6.49, 35.82], [-7.69, 2.06, 35.67], [-7.06, -1.26, 35.53], [-2.58, 6.49, 34.12], [-4.04, 7.18, 33.54], [-8.92, 0.78, 33.54], [-2.44, 4.88, 33.54], [-1.3, -0.15, 32.95], [-7.69, 2.06, 31.37], [-8.79, -0.84, 30.78], [-3.91, 5.57, 30.78], [-2.71, 8.11, 30.78], [-2.58, 6.49, 30.22], [-7.69, 2.08, 28.14], [-0.84, -0.37, 28.51], [-2.44, 6.65, 28.52], [-7.68, 2.13, 26.4], [-9.03, 3.03, 25.84], [-6.24, 2.84, 25.82], [-7.79, 0.52, 25.8], [-2.79, 6.24, 26.04], [-1.3, -0.16, 45.27], [-0.51, 2.43, 44.81], [-3.3, 2.31, 44.79], [-2.0, 4.78, 44.79], [-1.94, 3.17, 44.23], [-5.13, 4.28, 42.83], [-4.5, 0.95, 42.76], [-1.92, 3.17, 42.52], [-7.06, -1.26, 41.12], [-2.77, 0.53, 40.57], [-5.73, -0.33, 40.57], [-4.99, 2.66, 40.57], [-1.94, 3.17, 39.98], [-4.5, 0.96, 38.4], [-3.67, 3.59, 37.81], [-8.39, -2.18, 37.81], [-1.43, 1.46, 37.81], [-7.06, -1.26, 37.23], [-4.5, 0.96, 35.82], [-1.94, 3.17, 35.67], [-1.3, -0.15, 35.53], [-4.5, 0.96, 34.12], [-5.96, 1.64, 33.54], [-3.17, 1.88, 33.54], [-4.36, -0.66, 33.54], [-5.14, 4.28, 32.95], [-1.94, 3.17, 31.37], [-3.03, 0.26, 30.78], [-5.83, 0.03, 30.78], [-4.63, 2.57, 30.78], [-4.49, 0.96, 30.22], [-2.48, 3.51, 28.98], [-5.3, 4.15, 28.55], [-4.68, 1.0, 28.53], [-2.07, 3.25, 27.37], [-3.48, 3.56, 26.49], [-0.85, 4.33, 26.85], [-1.57, 1.65, 27.01], [-4.05, 0.83, 26.11], [-5.14, 4.27, 45.27], [-4.35, 6.86, 44.81], [-5.22, -3.23, 44.79], [-3.92, -0.76, 44.79], [-3.85, -2.37, 44.23], [-7.05, -1.26, 42.83], [-6.42, -4.58, 42.76], [-3.84, -2.37, 42.52], [-1.3, -0.15, 41.12], [-6.6, 4.97, 40.57], [-7.65, -5.87, 40.57], [-6.91, -2.87, 40.57], [-3.86, -2.37, 39.98], [-6.42, -4.58, 38.4], [-5.59, -1.95, 37.81], [-2.63, -1.07, 37.81], [-5.27, 5.89, 37.81], [-1.3, -0.15, 37.23], [-6.42, -4.58, 35.82], [-3.86, -2.37, 35.67], [-5.14, 4.28, 35.53], [-6.42, -4.58, 34.12], [-7.88, -3.9, 33.54], [-5.09, -3.66, 33.54], [-8.19, 3.77, 33.54], [-7.06, -1.26, 32.95], [-3.86, -2.37, 31.37], [-6.87, 4.69, 30.78], [-7.75, -5.5, 30.78], [-6.55, -2.97, 30.78], [-6.41, -4.58, 30.22], [-3.76, -2.69, 28.88], [-7.14, -0.74, 28.49], [-6.39, -4.75, 28.53], [-3.84, -2.44, 27.21], [-5.33, -1.71, 26.75], [-2.53, -1.45, 26.69], [-5.61, 5.98, 26.49], [-6.65, -4.14, 26.13]], "largest_force_eV_per_A": 0.038}, "run_times": ["structure search with the learned potential PET-MAD and D3 (243 atoms): 473 s on 16 vCPUs (AMD EPYC).", "r²SCAN+rVV10 potentials and edges of a bulk crystal in our DFT code, 2 runs (3 to 13 atoms): 6 to 9 s each on 16 vCPUs (AMD EPYC, Intel Xeon).", "HSE06 band edges of a bulk crystal in our DFT code, 2 runs (3 to 13 atoms): 5 to 21 s each on 16 vCPUs (AMD EPYC, Intel Xeon).", "r²SCAN+rVV10 relaxation of a slab in our DFT code, 3 runs (117 to 243 atoms): 48 to 920 s each on 16 vCPUs (AMD EPYC).", "r²SCAN+rVV10 single point of a slab in our DFT code (243 atoms): 347 s on 60 vCPUs (AMD EPYC).", "r²SCAN+rVV10 single point of a slab in our DFT code, 2 runs (117 to 126 atoms): 83 to 558 s each on 16 vCPUs (AMD EPYC, Intel Xeon)."]}